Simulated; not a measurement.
{"series": "Pairs of a vacancy of N with a defect on a site of Ga in wurtzite GaN, at the charge -1", "what_changes": "the partner", "about": "These values are gathered from the members' own records, and the series may have further members that aren't given here. A pair of members is compared in the methods that have both. The methods disagree on it if two put it in opposite orders, each by more than any stated margin, and it's otherwise too close to tell if one is within that margin. Signs are counted likewise. A percentage is null where the mean size is within the margin. Agreement between methods doesn't show that they're right.", "quantities": [{"quantity": "the relaxation volume with the Fermi level tied to the valence band's edge, in Å³", "methods_and_checks": ["Plane-wave PAW DFT, from supercells' stresses, with each method on its own lattice. Against measurements, and as a share of their mean size, HSE06 missed the volumes of 12 dopants in Si, Ge, GaAs and diamond by 20% on average, the pressure shifts of 16 levels in Si, Ge, GaAs and InP by 19%, and the traceless dipoles of 6 defects in Si and diamond by 26%, with every clear sign right. Most of those levels' shifts are largely the band's own. No other host was checked, and so no oxide or nitride."], "members": [{"member": "Fe on a site of Ga", "HSE06": -4.5, "DD-r²SCAN": -4.5, "r²SCAN": -5.5}, {"member": "Li on a site of Ga", "HSE06": -2.1, "DD-r²SCAN": -2.3, "r²SCAN": -2.6}, {"member": "Mn on a site of Ga", "HSE06": -1.3, "DD-r²SCAN": -1.3, "r²SCAN": -2.8}, {"member": "Sc on a site of Ga", "HSE06": 3.6, "DD-r²SCAN": 3.5, "r²SCAN": 3.3}, {"member": "a vacancy of Ga", "HSE06": -1.5, "DD-r²SCAN": -1.9, "r²SCAN": -2.5}], "agreement": {"margin": 0.7, "all methods": {"on_each_member's_sign": {"agree": 5, "disagree": 0}, "on_each_pair's_order": {"agree": 7, "disagree": 0, "too_close_to_tell": 3}}, "DD-r²SCAN against HSE06": {"on_each_member's_sign": {"agree": 5, "disagree": 0}, "on_each_pair's_order": {"agree": 8, "disagree": 0, "too_close_to_tell": 2}, "mean_difference": -0.14, "mean_absolute_difference_as_percent_of_the_mean_size": 5.4, "mean_absolute_difference_in_changes_between_members_as_percent_of_their_mean_size": 5.9}, "r²SCAN against HSE06": {"on_each_member's_sign": {"agree": 5, "disagree": 0}, "on_each_pair's_order": {"agree": 7, "disagree": 0, "too_close_to_tell": 3}, "mean_difference": -0.86, "mean_absolute_difference_as_percent_of_the_mean_size": 33.1, "mean_absolute_difference_in_changes_between_members_as_percent_of_their_mean_size": 17.1}}}]}